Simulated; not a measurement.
{"formula": "Sr3C3H2", "space_group": "Cmcm", "property": "effective masses", "method": {"name": "r²SCAN without spin–orbit coupling or phonons, as the bare bands' conductivity masses, averaged over each edge's carriers at 300 K", "program": "The DFT code and BoltzTraP2 26.3.1", "known_error": "In our tests against HSE06 with spin–orbit coupling, r²SCAN's mean masses were 8% off for the electrons of 12 semiconductors and 13% off for the holes of nine, which were mostly too light."}, "notes": ["A carrier's mass is the harmonic mean over directions.", "The distance to the next band is the least at one k-point, among the states within 0.1 eV of the edge.", "Coordinates of k are in the reciprocal axes of the conventional cell.", "The remaining notes are on the crystal's structure and ground state.", "The gap in r²SCAN is typically 20 to 30% too narrow, by our tests."], "values": {"electron_mass_mₑ": 0.62, "electron_masses_by_direction_mₑ": {"along c": 0.37, "along a": 0.78, "along b": 1.2}, "electron_density_of_states_mass_mₑ": 1.1, "effective_density_of_conduction_states_at_300_K_per_cm3": 2.8e+19, "conduction_bottom_at": "near k = (0.4, 0, 0)", "distance_to_the_next_conduction_band_eV": 0.48, "hole_mass_mₑ": 2.6, "hole_masses_by_direction_mₑ": {"along a": 0.97, "along c": 10, "along b": 25}, "hole_density_of_states_mass_mₑ": 4.3, "effective_density_of_valence_states_at_300_K_per_cm3": 2.2e+20, "valence_top_at": "zone-boundary point k = (0, 1, 0)", "distance_to_the_next_valence_band_eV": 0.0}, "structure": {"cell": {"a": 3.947, "b": 12.871, "c": 11.565}, "sites": [["Sr", "4c", 0, 0.0988, 0.25], ["Sr", "8f", 0, 0.3565, 0.0702], ["C", "4c", 0, 0.7376, 0.25], ["C", "8f", 0, 0.2732, 0.636], ["H", "4a", 0, 0, 0], ["H", "4c", 0, 0.4728, 0.25]], "relaxed_in": "r²SCAN", "starting_structure": "a guess, made by putting other elements into another crystal's structure, and relaxing or resizing it with learned potentials"}, "ground_state": {"method": "r²SCAN", "program": "dft", "energy_above_hull_meV_per_atom": 0, "magnetic_order": "none"}, "run_times": {"this_property": ["r²SCAN single point with band energies, 5 runs (16 atoms, 40 k-points): from 5 s (bands at 50 k-points) to 12 s (bands at 320 k-points) on 16 vCPUs (AMD EPYC), summing to 50 s.", "r²SCAN single point with band energies (16 atoms, 40 k-points, bands at 1 k-point): 9 s on 4 vCPUs (AMD EPYC).", "BoltzTraP2, band interpolation and Boltzmann transport (16 atoms, 6 bands, 505 irreducible k-points): 4 s on 4 vCPUs (Intel Xeon).", "Together these used 14 vCPU-minutes."]}}